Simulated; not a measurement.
{"series": "Wet etching by HO₂⁻, as an oxidant, with 3 further water molecules: Si–SiH₃, with OH or F on the centre", "what_changes": "the number of F groups on the centre", "about": "These values are gathered from the members' own records, and the series may have further members that aren't given here. A pair of members is compared in the methods that have both. The methods disagree on it if two put it in opposite orders, each by more than any stated margin, and it's otherwise too close to tell if one is within that margin. Signs are counted likewise. A percentage is null where the mean size is within the margin. Agreement between methods doesn't show that they're right.", "quantities": [{"quantity": "the free-energy barrier at 25 °C, in kJ/mol, as the largest rise from the separate reactants, their complex or an intermediate", "methods_and_checks": ["Each cluster is a free molecule, whose name gives the bond that breaks after a dash, or as atoms 1 and 2 of its SMILES, and one step's rate isn't a film's etch rate. The functionals' values are def2-TZVPD single points by PySCF 2.15.1, in SMD water unless another continuum is named, on B3LYP-D4's structures, which a learned potential proposed, and with B3LYP-D4's vibrations. Any CCSD(T) is Psi4 1.11's DLPNO, with MP2's correction to the basis limit and ωB97M-V's solvation. The separate reactants are the cluster alone, and the etchant with its waters, each at 1 mol/L but for water, which is pure. Every method's barrier is along the path whose top is the lowest found by ωB97M-V, though it may start from a minimum beside that path, and every method's highest free energy is on that same path, which needn't be the lowest by the other methods. These calculations missed their check against measurements. ωB97M-V's barriers are 13 kJ/mol (17%) off on average for molecules in water, and order 49 of 53 clearly different pairs rightly, but its differences are about as far off as the measured ones are large. Against films' etch rates it's 27 kJ/mol (30%) off for Si, Ge and their compounds, and 44 (54%) too low for metals' oxides. It orders only 24 of 35 clear pairs of films rightly, and wrongly makes nitride faster than silica in dilute HF, and Ge slower than Si in H₂O₂.", "In our oxidations by peroxides, ωB97M-V is on average 14 kJ/mol (about 12% of the barrier) above CCSD(T) at 100 highest saddles whose O–O is over 1.7 Å, by up to 49, but on average level with it at 292 shorter ones. So a barrier with a long O–O is probably too high, and its choice between two mechanisms with unlike O–O lengths is unreliable.", "The products' complex is the lowest oxidised form that was found, which may lie further steps beyond the last saddle."], "members": [{"member": "Si(OH)₂F–SiH₃", "note": "Oxidation in several steps.", "ωB97M-V": 37.3, "PBE0-D3(BJ)": 32.3, "r²SCAN-D4": 26.4, "LC-ωPBE-D3(BJ)": 56.2, "CCSD(T)": 29.5, "ωB97M-V in C-PCM": 39.9}, {"member": "Si(OH)F₂–SiH₃", "note": "Oxidation in several steps.", "ωB97M-V": 34.9, "PBE0-D3(BJ)": 33.9, "r²SCAN-D4": 27.1, "LC-ωPBE-D3(BJ)": 45.0, "CCSD(T)": 41.8, "ωB97M-V in C-PCM": 34.3}, {"member": "SiF₃–SiH₃", "note": "Oxidation in several steps.", "ωB97M-V": 66.2, "PBE0-D3(BJ)": 62.5, "r²SCAN-D4": 48.1, "LC-ωPBE-D3(BJ)": 70.8, "CCSD(T)": 77.2, "ωB97M-V in C-PCM": 70.3}], "agreement": {"margin": 4.0, "all methods": {"on_each_member's_sign": {"agree": 3, "disagree": 0}, "on_each_pair's_order": {"agree": 2, "disagree": 1}}, "PBE0-D3(BJ) against ωB97M-V": {"on_each_member's_sign": {"agree": 3, "disagree": 0}, "on_each_pair's_order": {"agree": 2, "disagree": 0, "too_close_to_tell": 1}, "mean_difference": -3.23, "mean_absolute_difference_as_percent_of_the_mean_size": 7.0, "mean_absolute_difference_in_changes_between_members_as_percent_of_their_mean_size": 12.8}, "r²SCAN-D4 against ωB97M-V": {"on_each_member's_sign": {"agree": 3, "disagree": 0}, "on_each_pair's_order": {"agree": 2, "disagree": 0, "too_close_to_tell": 1}, "mean_difference": -12.3, "mean_absolute_difference_as_percent_of_the_mean_size": 26.6, "mean_absolute_difference_in_changes_between_members_as_percent_of_their_mean_size": 32.9}, "LC-ωPBE-D3(BJ) against ωB97M-V": {"on_each_member's_sign": {"agree": 3, "disagree": 0}, "on_each_pair's_order": {"agree": 2, "disagree": 0, "too_close_to_tell": 1}, "mean_difference": 11.2, "mean_absolute_difference_as_percent_of_the_mean_size": 24.3, "mean_absolute_difference_in_changes_between_members_as_percent_of_their_mean_size": 45.7}, "CCSD(T) against ωB97M-V": {"on_each_member's_sign": {"agree": 3, "disagree": 0}, "on_each_pair's_order": {"agree": 2, "disagree": 0, "too_close_to_tell": 1}, "mean_difference": 3.37, "mean_absolute_difference_as_percent_of_the_mean_size": 18.6, "mean_absolute_difference_in_changes_between_members_as_percent_of_their_mean_size": 60.1}, "ωB97M-V in C-PCM against ωB97M-V": {"on_each_member's_sign": {"agree": 3, "disagree": 0}, "on_each_pair's_order": {"agree": 2, "disagree": 0, "too_close_to_tell": 1}, "mean_difference": 2.03, "mean_absolute_difference_as_percent_of_the_mean_size": 5.3, "mean_absolute_difference_in_changes_between_members_as_percent_of_their_mean_size": 15.0}}}, {"quantity": "the path's highest free energy above the separate reactants at 25 °C, in kJ/mol", "methods_and_checks": ["Each cluster is a free molecule, whose name gives the bond that breaks after a dash, or as atoms 1 and 2 of its SMILES, and one step's rate isn't a film's etch rate. The functionals' values are def2-TZVPD single points by PySCF 2.15.1, in SMD water unless another continuum is named, on B3LYP-D4's structures, which a learned potential proposed, and with B3LYP-D4's vibrations. Any CCSD(T) is Psi4 1.11's DLPNO, with MP2's correction to the basis limit and ωB97M-V's solvation. The separate reactants are the cluster alone, and the etchant with its waters, each at 1 mol/L but for water, which is pure. Every method's barrier is along the path whose top is the lowest found by ωB97M-V, though it may start from a minimum beside that path, and every method's highest free energy is on that same path, which needn't be the lowest by the other methods. These calculations missed their check against measurements. ωB97M-V's barriers are 13 kJ/mol (17%) off on average for molecules in water, and order 49 of 53 clearly different pairs rightly, but its differences are about as far off as the measured ones are large. Against films' etch rates it's 27 kJ/mol (30%) off for Si, Ge and their compounds, and 44 (54%) too low for metals' oxides. It orders only 24 of 35 clear pairs of films rightly, and wrongly makes nitride faster than silica in dilute HF, and Ge slower than Si in H₂O₂.", "In our oxidations by peroxides, ωB97M-V is on average 14 kJ/mol (about 12% of the barrier) above CCSD(T) at 100 highest saddles whose O–O is over 1.7 Å, by up to 49, but on average level with it at 292 shorter ones. So a barrier with a long O–O is probably too high, and its choice between two mechanisms with unlike O–O lengths is unreliable.", "The products' complex is the lowest oxidised form that was found, which may lie further steps beyond the last saddle."], "members": [{"member": "Si(OH)₂F–SiH₃", "ωB97M-V": 20.4, "PBE0-D3(BJ)": 16.6, "r²SCAN-D4": 8.0, "LC-ωPBE-D3(BJ)": 48.2, "CCSD(T)": 19.1, "ωB97M-V in C-PCM": 12.9}, {"member": "Si(OH)F₂–SiH₃", "ωB97M-V": 20.2, "PBE0-D3(BJ)": 15.5, "r²SCAN-D4": 6.7, "LC-ωPBE-D3(BJ)": 27.9, "CCSD(T)": 26.7, "ωB97M-V in C-PCM": 11.5}, {"member": "SiF₃–SiH₃", "ωB97M-V": 43.5, "PBE0-D3(BJ)": 50.0, "r²SCAN-D4": 40.8, "LC-ωPBE-D3(BJ)": 50.6, "CCSD(T)": 55.3, "ωB97M-V in C-PCM": 45.1}], "agreement": {"margin": 4.0, "all methods": {"on_each_member's_sign": {"agree": 3, "disagree": 0}, "on_each_pair's_order": {"agree": 1, "disagree": 1, "too_close_to_tell": 1}}, "PBE0-D3(BJ) against ωB97M-V": {"on_each_member's_sign": {"agree": 3, "disagree": 0}, "on_each_pair's_order": {"agree": 2, "disagree": 0, "too_close_to_tell": 1}, "mean_difference": -0.667, "mean_absolute_difference_as_percent_of_the_mean_size": 17.8, "mean_absolute_difference_in_changes_between_members_as_percent_of_their_mean_size": 48.1}, "r²SCAN-D4 against ωB97M-V": {"on_each_member's_sign": {"agree": 3, "disagree": 0}, "on_each_pair's_order": {"agree": 2, "disagree": 0, "too_close_to_tell": 1}, "mean_difference": -9.53, "mean_absolute_difference_as_percent_of_the_mean_size": 34.0, "mean_absolute_difference_in_changes_between_members_as_percent_of_their_mean_size": 46.4}, "LC-ωPBE-D3(BJ) against ωB97M-V": {"on_each_member's_sign": {"agree": 3, "disagree": 0}, "on_each_pair's_order": {"agree": 1, "disagree": 0, "too_close_to_tell": 2}, "mean_difference": 14.2, "mean_absolute_difference_as_percent_of_the_mean_size": 50.7, "mean_absolute_difference_in_changes_between_members_as_percent_of_their_mean_size": 88.8}, "CCSD(T) against ωB97M-V": {"on_each_member's_sign": {"agree": 3, "disagree": 0}, "on_each_pair's_order": {"agree": 2, "disagree": 0, "too_close_to_tell": 1}, "mean_difference": 5.67, "mean_absolute_difference_as_percent_of_the_mean_size": 23.3, "mean_absolute_difference_in_changes_between_members_as_percent_of_their_mean_size": 56.2}, "ωB97M-V in C-PCM against ωB97M-V": {"on_each_member's_sign": {"agree": 3, "disagree": 0}, "on_each_pair's_order": {"agree": 2, "disagree": 0, "too_close_to_tell": 1}, "mean_difference": -4.87, "mean_absolute_difference_as_percent_of_the_mean_size": 21.2, "mean_absolute_difference_in_changes_between_members_as_percent_of_their_mean_size": 44.2}}}]}